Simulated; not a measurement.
{"material": "Im-3m Nb(111) on Fm-3m HfO₂(111)", "family": "metals on semiconductors and insulators", "design": {"substrate": "HfO2 Fm-3m", "film": "Nb", "fit": 1}, "method": "One abrupt interface between two stoichiometric slabs in vacuum, at 0 K, with the film strained to the substrate. Indices are on the axes of each space group's standard setting. Each crystal was relaxed beforehand in r²SCAN+rVV10 in VASP. The learned potential PET-MAD ranked its faces and endings, and with D3 chose the arrangement, and but for magnetic metals and some other magnets set the film's thinning and inner displacements and each slab's far face, which DFT holds as they are. r²SCAN+rVV10 in our DFT code (PAW, 480 eV, dipole correction) relaxed up to 6 Å on each side of the interface, and the same atoms of each slab alone, for up to three pairs of endings. The values are those of the pair with the highest work of separation less the cost of its two cuts, which is the potential's less what the bare slabs gain in DFT. Band edges are those of the unstrained bulk crystals in HSE06, plus any spin–orbit shift from r²SCAN in VASP, lined up by the atoms' potentials in each slab's middle, and followed to the interface along any field there.", "check_against_measurements": {"summary": "The barriers were compared with published measurements on 249 pairs, whatever face was measured and with a pair's two barriers related by its measured gap, and were 0.45 eV off for electrons and 0.53 for holes (root mean square), with the largest misses on wide gaps. Their differences between two substrates under one metal beat predicting none, though for electrons only narrowly without the gaps of over 5 eV, but those between two metals on one substrate didn't: they were 0.44 eV off against 0.38, though 70% of those measured at 0.2 eV or more had the right sign. The works were compared with those of 62 pairs, mostly from liquid drops on ceramics or glass and then raised by 28% (the median by which the solid metals' calculated surface energies exceed their liquids' measured surface tensions), and were 0.76 J/m² too high on average, most of all on nitrides, SiC and diamond, and their differences were worse than predicting none (1.04 against 0.54 J/m²). The dipole is unchecked. Where two metals' barriers were calculated to differ by 0.65 eV or more, the measured difference was typically a third of that, so a ranking of metals is the calculation's, and may not hold in real contacts. The 25 electron barriers that were calculated at 0.6 eV or less, with 1.5 eV or more for holes, were 0.5 eV too low on average. About a fifth of the library was added after this comparison: most of its magnets, ordered alloys and semimetals, every crystal of over 24 atoms, and those with Pr, Nd or a noble gas. Eleven electron barriers with those metals, seven of them Cr's, were then 0.77 eV off, or 0.43 without Cr on BN, which was 2.2 eV too low. Three more were stopped unfinished.", "properties": {"electron barrier": {"bar": "missed, with an error in a change of substrate of 0.63 eV, against a bar of 0.40 and 1.31 for predicting no change", "least_change_taken_as_resolved": "0.65 eV"}, "hole barrier": {"bar": "missed, with an error in a change of substrate of 0.80 eV, against a bar of 0.40 and 1.71 for predicting no change", "least_change_taken_as_resolved": "0.8 eV"}}, "failed": {"a barrier's change between two metals on one substrate": "an error of 0.44 eV, against a bar of 0.40 and 0.38 for predicting no change", "work of separation": "an error in a change of 1.04 J/m², against a bar of 0.45 and 0.54 for predicting no change"}}, "known_limit": "Against measurements of liquid metals on crystals with a gap, this method's works of separation did worse than predicting no change. They are those of ideal, clean faces, and can be many times the measured ones, above all on diamond, SiC and nitrides. Our DFT code often warns that a k-mesh, which is shifted off Γ, lacks the crystal's symmetry. For 107 bulk crystals with that warning, the HSE06 gaps were within 0.1 eV of VASP's. Its effect on the slabs is untested.", "warnings": ["Nothing tests how far the two crystals would react in time, or whether this interface could be grown. Other faces, endings or oxygen contents can give very different values."], "substrate": {"formula": "HfO2", "space_group": "Fm-3m", "lattice_lengths_A": [5.038, 5.038, 5.038], "face": "(111)", "cells_in_the_ending": 1, "outer_planes_before_relaxing": "O, Hf at 0.7 Å, O at 1.5 Å, O at 2.9 Å", "on_the_relaxed_bare_face": "each element's outermost atom lies at a depth of 0.0 Å for O and 0.8 Å for Hf", "hse06_gap_eV": 5.43, "r2scan_rvv10_gap_without_spin_orbit_coupling_eV": 4.29, "spin_orbit_coupling_included": true, "bare_ionisation_energy_eV": 7.87, "bare_electron_affinity_eV": 2.43}, "film": {"formula": "Nb", "space_group": "Im-3m", "lattice_lengths_A": [3.294, 3.294, 3.294], "face": "(111)", "cells_in_the_ending": 1, "outer_planes_before_relaxing": "Nb, Nb at 1.0 Å, Nb at 1.9 Å, Nb at 2.9 Å", "note": "The lattice lengths are the unstrained crystal's, and the bare levels the strained film's.", "bare_work_function_eV": 3.89}, "fit": "4 cells of Nb(111) on 7 of HfO₂(111), with [1-10] along [2-31], in 76.9 Å² and 199 atoms; the film is strained by +1.1% and +1.1% in the plane and −1.8% along its normal", "values": {"electron_barrier_eV": 1.32, "hole_barrier_eV": 4.11, "work_of_separation_J_per_m2": 1.54, "shortest_distance_across_A": 2.06, "interface_dipole_eV": 0.14}, "standard_errors": {}, "definitions": {"electron_barrier_eV": "The substrate's conduction edge less the Fermi level.", "hole_barrier_eV": "The Fermi level less the substrate's valence edge.", "work_of_separation_J_per_m2": "The energy to part the interface into two relaxed slabs, with the film still strained.", "shortest_distance_across_A": "The shortest distance between an atom of the substrate and one of the film.", "interface_dipole_eV": "How far joining raises the film's levels against the substrate's, from where a common vacuum level puts them."}, "search": ["the learned potential PET-MAD, with D3's dispersion, relaxed 32 placings, and has a work of separation of 2.17 J/m² for this one", "HfO₂ ends, before relaxing and in one cell of its face, in O, Hf at 0.7 Å, O at 1.5 Å, O at 2.9 Å"], "other_endings": [], "bonding": "shortest distance across 2.06 Å (Nb–O, the film's atom first); contacts within 1.17 times their covalent radii and 0.7 Å of both atoms' shortest: Nb–O 13.0 per nm² at 2.06–2.29 Å, Nb–Hf 1.3 per nm² at 3.41 Å", "structure": {"cell_A": [[-1.781, 9.255, 0.0], [-7.125, -6.17, 0.0], [0.0, 0.0, 44.8]], "symbols": "O Hf O O Hf O O Hf O O Hf O O Hf O O Hf O O Hf O O Hf O O Hf O O Hf O O Hf O O Hf O O Hf O O Hf O O Hf O O Hf O O Hf O O Hf O O Hf O O Hf O O Hf O O Hf O O Hf O O Hf O O Hf O O Hf O O Hf O O Hf O O Hf O O Hf O O Hf O O Hf O O Hf O O Hf O O Hf O O Hf O O Hf O O Hf O O Hf O O Hf O O Hf O O Hf O O Hf O O Hf O O Hf O O Hf O O Hf O O Hf O O Hf O Nb Nb Nb Nb Nb Nb Nb Nb Nb Nb Nb Nb Nb Nb Nb Nb Nb Nb Nb Nb Nb Nb Nb Nb Nb Nb Nb Nb Nb Nb Nb Nb Nb Nb Nb Nb Nb Nb Nb Nb Nb Nb Nb Nb Nb Nb Nb Nb Nb Nb Nb Nb", "substrate_atoms": 147, "positions_from_the_learned_potential_A": [[-5.34, -1.03, 6.56], [-5.35, -3.09, 7.35], [-3.56, -2.06, 8.09], [-5.34, -3.09, 9.49], [-3.57, -2.06, 10.23], [-5.34, -1.03, 10.96], [-3.56, -2.06, 12.43], [-5.34, -1.03, 13.15], [-5.34, -3.09, 13.88], [-5.34, -1.03, 15.33], [-5.34, -3.09, 16.06], [-3.56, -2.06, 16.79], [-5.34, -3.09, 18.24], [-3.56, -2.06, 18.97], [-5.34, -1.03, 19.7], [-3.64, -2.09, 21.2], [-5.35, -1.03, 21.81], [-5.48, -3.17, 22.68], [-5.34, -1.03, 24.01], [-5.36, -3.06, 24.71], [-3.6, -2.01, 25.55], [-7.12, 2.06, 6.56], [-7.13, -0.01, 7.35], [-5.34, 1.03, 8.09], [-7.12, -0.0, 9.49], [-5.35, 1.03, 10.23], [-7.12, 2.06, 10.96], [-5.34, 1.03, 12.43], [-7.12, 2.06, 13.15], [-7.12, 0.0, 13.88], [-7.12, 2.06, 15.33], [-7.12, 0.0, 16.06], [-5.34, 1.03, 16.79], [-7.12, 0.0, 18.24], [-5.34, 1.03, 18.97], [-7.12, 2.06, 19.7], [-5.27, 0.98, 21.19], [-7.17, 2.12, 21.83], [-7.13, 0.16, 22.68], [-7.28, 2.34, 24.38], [-7.09, 0.01, 24.71], [-5.35, 0.97, 25.54], [-3.56, 2.06, 6.56], [-3.57, -0.01, 7.35], [-1.78, 1.03, 8.09], [-3.56, -0.0, 9.49], [-1.79, 1.03, 10.23], [-3.56, 2.06, 10.96], [-1.78, 1.03, 12.43], [-3.56, 2.06, 13.15], [-3.56, 0.0, 13.88], [-3.56, 2.06, 15.33], [-3.56, 0.0, 16.06], [-1.78, 1.03, 16.79], [-3.56, 0.0, 18.24], [-1.78, 1.03, 18.97], [-3.56, 2.06, 19.7], [-1.84, 1.07, 21.16], [-3.56, 2.04, 21.84], [-3.42, -0.07, 22.68], [-3.44, 2.02, 24.14], [-3.57, -0.03, 24.71], [-2.27, 0.56, 26.25], [-5.34, 5.14, 6.56], [-5.35, 3.08, 7.35], [-3.56, 4.11, 8.09], [-5.34, 3.08, 9.49], [-3.57, 4.11, 10.23], [-5.34, 5.14, 10.96], [-3.56, 4.11, 12.43], [-5.34, 5.14, 13.15], [-5.34, 3.09, 13.88], [-5.34, 5.14, 15.33], [-5.34, 3.09, 16.06], [-3.56, 4.11, 16.79], [-5.34, 3.09, 18.24], [-3.56, 4.11, 18.97], [-5.34, 5.14, 19.7], [-3.56, 4.11, 21.27], [-5.36, 5.15, 21.84], [-5.37, 2.98, 22.69], [-5.44, 5.07, 24.14], [-5.26, 2.97, 24.8], [-3.56, 4.12, 25.51], [-7.12, -4.11, 6.56], [-1.78, 9.25, 7.35], [-7.12, 4.11, 8.09], [-1.78, 9.25, 9.49], [-7.13, 4.11, 10.23], [-7.12, -4.12, 10.96], [-7.12, 4.11, 12.43], [-7.12, -4.11, 13.15], [-0.0, 0.0, 13.88], [-7.12, -4.11, 15.33], [-0.0, 0.0, 16.06], [-7.12, 4.11, 16.79], [-0.0, 0.0, 18.24], [-7.12, 4.11, 18.97], [-7.12, -4.11, 19.7], [-7.06, 4.14, 21.16], [-7.16, -4.18, 21.83], [-7.12, -6.17, 22.37], [-7.3, -4.39, 24.39], [-0.0, 0.0, 25.55], [-5.48, -4.48, 26.25], [-1.78, 5.14, 6.56], [-1.78, 3.08, 7.35], [-7.12, -2.06, 8.09], [-1.78, 3.08, 9.49], [-7.13, -2.06, 10.23], [-1.78, 5.14, 10.96], [-7.12, -2.06, 12.43], [-1.78, 5.14, 13.15], [-1.78, 3.09, 13.88], [-1.78, 5.14, 15.33], [-1.78, 3.09, 16.06], [-7.12, -2.06, 16.79], [-1.78, 3.09, 18.24], [-7.12, -2.06, 18.97], [-1.78, 5.14, 19.7], [-7.12, -1.97, 21.19], [-1.77, 5.15, 21.84], [-1.67, 3.12, 22.68], [-1.8, 5.26, 24.14], [-1.73, 3.22, 24.8], [-7.06, -2.04, 25.55], [-1.78, -1.03, 6.56], [-3.57, 6.16, 7.35], [-1.78, 7.2, 8.09], [-3.56, 6.17, 9.49], [-1.79, 7.2, 10.23], [-1.78, -1.03, 10.96], [-1.78, 7.2, 12.43], [-1.78, -1.03, 13.15], [-3.56, 6.17, 13.88], [-1.78, -1.03, 15.33], [-3.56, 6.17, 16.06], [-1.78, 7.2, 16.79], [-3.56, 6.17, 18.24], [-1.78, 7.2, 18.97], [-1.78, -1.03, 19.7], [-1.79, 7.13, 21.16], [-1.71, -1.02, 21.83], [-3.64, 6.24, 22.68], [-1.45, -1.04, 24.38], [-3.7, 6.16, 24.8], [-8.25, 0.82, 26.26], [-7.12, 1.02, 38.24], [-4.44, 1.53, 37.56], [-6.22, 3.59, 36.77], [-7.12, 1.02, 35.72], [-4.45, 1.54, 34.82], [-6.23, 3.59, 33.88], [-7.12, 1.02, 32.95], [-4.45, 1.55, 32.03], [-6.26, 3.62, 31.05], [-7.09, 1.12, 30.12], [-4.37, 1.56, 29.26], [-6.4, 3.83, 27.97], [-6.5, 1.31, 27.44], [-6.23, -3.6, 38.24], [-5.33, 6.16, 37.56], [-5.33, -1.03, 36.77], [-6.23, -3.6, 35.72], [-5.34, 6.16, 34.82], [-5.34, -1.04, 33.88], [-6.23, -3.61, 32.95], [-5.33, 6.15, 32.03], [-5.34, -1.03, 31.1], [-6.33, -3.63, 30.12], [-5.35, 6.09, 29.26], [-5.34, -1.03, 28.5], [-6.79, -3.22, 27.43], [-3.56, 4.11, 38.24], [-8.0, -1.55, 37.56], [-2.66, 6.68, 36.77], [-3.56, 4.11, 35.72], [-8.01, -1.55, 34.82], [-2.67, 6.68, 33.88], [-3.56, 4.11, 32.95], [-0.9, 4.62, 32.03], [-2.63, 6.69, 31.05], [-3.56, 4.11, 30.19], [-0.94, 4.67, 29.27], [-2.37, 6.7, 27.97], [-3.55, 4.11, 27.58], [-2.67, -0.52, 38.24], [-8.9, 3.08, 37.56], [-1.77, 2.05, 36.77], [-2.67, -0.52, 35.72], [-8.9, 3.08, 34.82], [-1.78, 2.05, 33.88], [-2.67, -0.52, 32.95], [-8.9, 3.08, 31.99], [-1.79, 2.01, 31.05], [-2.6, -0.6, 30.12], [-8.9, 3.08, 29.04], [-1.9, 1.78, 27.97], [-2.72, -1.19, 27.44]], "relaxed_positions_A": [[-5.34, -1.03, 6.56], [-5.35, -3.09, 7.35], [-3.56, -2.06, 8.09], [-5.34, -3.09, 9.49], [-3.57, -2.06, 10.23], [-5.34, -1.03, 10.96], [-3.56, -2.06, 12.43], [-5.34, -1.03, 13.15], [-5.34, -3.09, 13.88], [-5.34, -1.03, 15.33], [-5.34, -3.09, 16.06], [-3.56, -2.06, 16.79], [-5.34, -3.09, 18.24], [-3.56, -2.06, 18.97], [-5.34, -1.03, 19.7], [-3.63, -2.09, 21.17], [-5.34, -1.03, 21.83], [-5.44, -3.14, 22.65], [-5.34, -1.02, 23.97], [-5.34, -3.06, 24.69], [-3.6, -2.0, 25.46], [-7.12, 2.06, 6.56], [-7.13, -0.01, 7.35], [-5.34, 1.03, 8.09], [-7.12, -0.0, 9.49], [-5.35, 1.03, 10.23], [-7.12, 2.06, 10.96], [-5.34, 1.03, 12.43], [-7.12, 2.06, 13.15], [-7.12, 0.0, 13.88], [-7.12, 2.06, 15.33], [-7.12, 0.0, 16.06], [-5.34, 1.03, 16.79], [-7.12, 0.0, 18.24], [-5.34, 1.03, 18.97], [-7.12, 2.06, 19.7], [-5.28, 0.99, 21.17], [-7.15, 2.14, 21.93], [-7.12, 0.12, 22.64], [-7.24, 2.31, 24.19], [-7.11, -0.0, 24.68], [-5.37, 0.96, 25.48], [-3.56, 2.06, 6.56], [-3.57, -0.01, 7.35], [-1.78, 1.03, 8.09], [-3.56, -0.0, 9.49], [-1.79, 1.03, 10.23], [-3.56, 2.06, 10.96], [-1.78, 1.03, 12.43], [-3.56, 2.06, 13.15], [-3.56, 0.0, 13.88], [-3.56, 2.06, 15.33], [-3.56, 0.0, 16.06], [-1.78, 1.03, 16.79], [-3.56, 0.0, 18.24], [-1.78, 1.03, 18.97], [-3.56, 2.06, 19.7], [-1.84, 1.07, 21.15], [-3.55, 2.05, 21.87], [-3.46, -0.06, 22.65], [-3.46, 2.01, 24.11], [-3.58, -0.01, 24.69], [-2.12, 0.55, 26.09], [-5.34, 5.14, 6.56], [-5.35, 3.08, 7.35], [-3.56, 4.11, 8.09], [-5.34, 3.08, 9.49], [-3.57, 4.11, 10.23], [-5.34, 5.14, 10.96], [-3.56, 4.11, 12.43], [-5.34, 5.14, 13.15], [-5.34, 3.09, 13.88], [-5.34, 5.14, 15.33], [-5.34, 3.09, 16.06], [-3.56, 4.11, 16.79], [-5.34, 3.09, 18.24], [-3.56, 4.11, 18.97], [-5.34, 5.14, 19.7], [-3.56, 4.11, 21.18], [-5.35, 5.13, 21.87], [-5.32, 3.02, 22.65], [-5.44, 5.07, 24.11], [-5.28, 2.96, 24.83], [-3.56, 4.11, 25.41], [-7.12, -4.11, 6.56], [-1.78, 9.25, 7.35], [-7.12, 4.11, 8.09], [-1.78, 9.25, 9.49], [-7.13, 4.11, 10.23], [-7.12, -4.12, 10.96], [-7.12, 4.11, 12.43], [-7.12, -4.11, 13.15], [0.0, 0.0, 13.88], [-7.12, -4.11, 15.33], [0.0, 0.0, 16.06], [-7.12, 4.11, 16.79], [0.0, 0.0, 18.24], [-7.12, 4.11, 18.97], [-7.12, -4.11, 19.7], [-7.06, 4.15, 21.15], [-7.18, -4.17, 21.94], [-7.12, -6.17, 22.3], [-7.3, -4.36, 24.19], [-0.0, 0.0, 25.59], [-5.59, -4.61, 26.08], [-1.78, 5.14, 6.56], [-1.78, 3.08, 7.35], [-7.12, -2.06, 8.09], [-1.78, 3.08, 9.49], [-7.13, -2.06, 10.23], [-1.78, 5.14, 10.96], [-7.12, -2.06, 12.43], [-1.78, 5.14, 13.15], [-1.78, 3.09, 13.88], [-1.78, 5.14, 15.33], [-1.78, 3.09, 16.06], [-7.12, -2.06, 16.79], [-1.78, 3.09, 18.24], [-7.12, -2.06, 18.97], [-1.78, 5.14, 19.7], [-7.12, -1.98, 21.17], [-1.79, 5.16, 21.87], [-1.74, 3.14, 22.65], [-1.79, 5.26, 24.11], [-1.71, 3.21, 24.82], [-7.05, -2.05, 25.46], [-1.78, -1.03, 6.56], [-3.57, 6.16, 7.35], [-1.78, 7.2, 8.09], [-3.56, 6.17, 9.49], [-1.79, 7.2, 10.23], [-1.78, -1.03, 10.96], [-1.78, 7.2, 12.43], [-1.78, -1.03, 13.15], [-3.56, 6.17, 13.88], [-1.78, -1.03, 15.33], [-3.56, 6.17, 16.06], [-1.78, 7.2, 16.79], [-3.56, 6.17, 18.24], [-1.78, 7.2, 18.97], [-1.78, -1.03, 19.7], [-1.79, 7.12, 21.14], [-1.7, -1.05, 21.93], [-3.63, 6.18, 22.64], [-1.49, -1.05, 24.19], [-3.7, 6.17, 24.83], [-8.32, 0.97, 26.08], [-7.11, 1.06, 38.14], [-4.44, 1.57, 37.46], [-6.22, 3.63, 36.67], [-7.11, 1.06, 35.62], [-4.44, 1.57, 34.72], [-6.22, 3.63, 33.78], [-7.11, 1.06, 32.85], [-4.43, 1.55, 31.96], [-6.26, 3.65, 30.96], [-7.06, 1.12, 30.09], [-4.37, 1.58, 29.14], [-6.39, 3.78, 27.9], [-6.59, 1.28, 27.39], [-6.22, -3.57, 38.14], [-5.33, 6.2, 37.46], [-5.33, -1.0, 36.67], [-6.22, -3.57, 35.62], [-5.33, 6.2, 34.72], [-5.33, -1.0, 33.78], [-6.22, -3.57, 32.85], [-5.34, 6.15, 31.97], [-5.33, -1.02, 31.01], [-6.34, -3.59, 30.09], [-5.36, 6.05, 29.14], [-5.32, -1.04, 28.42], [-6.74, -3.25, 27.37], [-3.55, 4.15, 38.14], [-8.0, -1.51, 37.46], [-2.66, 6.71, 36.67], [-3.55, 4.14, 35.62], [-8.01, -1.51, 34.72], [-2.66, 6.71, 33.78], [-3.55, 4.14, 32.85], [-0.9, 4.65, 31.96], [-2.62, 6.68, 30.96], [-3.55, 4.11, 30.11], [-0.96, 4.69, 29.14], [-2.43, 6.72, 27.9], [-3.56, 4.13, 27.47], [-2.66, -0.48, 38.14], [-8.89, 3.11, 37.46], [-1.77, 2.09, 36.67], [-2.66, -0.48, 35.62], [-8.9, 3.11, 34.72], [-1.77, 2.08, 33.78], [-2.66, -0.49, 32.85], [-8.9, 3.09, 31.92], [-1.8, 2.01, 30.95], [-2.62, -0.61, 30.08], [-8.91, 3.08, 29.0], [-1.86, 1.83, 27.9], [-2.7, -1.12, 27.38]], "largest_force_eV_per_A": 0.056}, "run_times": ["structure search with the learned potential PET-MAD and D3 (199 atoms): 601 s on 16 vCPUs (AMD EPYC).", "r²SCAN+rVV10 potentials and edges of a bulk crystal in our DFT code (3 atoms): 7 s on 16 vCPUs (Intel Xeon).", "HSE06 band edges of a bulk crystal in our DFT code (3 atoms): 8 s on 16 vCPUs (Intel Xeon).", "r²SCAN+rVV10 relaxation of a slab in our DFT code, 3 runs (52 to 199 atoms): 39 to 1,003 s each on 16 vCPUs (AMD EPYC).", "r²SCAN+rVV10 single point of a slab in our DFT code (199 atoms): 530 s on 60 vCPUs (AMD EPYC).", "r²SCAN+rVV10 single point of a slab in our DFT code, 2 runs (52 to 147 atoms): 37 to 133 s each on 16 vCPUs (AMD EPYC)."]}